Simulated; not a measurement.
{"series": "Selective deposition: each precursor on a layer of butanal on bare Co(0001)", "what_changes": "the precursor", "about": "These values are gathered from the members' own records, and the series may have further members that aren't given here. A pair of members is compared in the methods that have both. The methods disagree on it if two put it in opposite orders, each by more than any stated margin, and it's otherwise too close to tell if one is within that margin. Signs are counted likewise. A percentage is null where the mean size is within the margin. Agreement between methods doesn't show that they're right.", "quantities": [{"quantity": "the whole precursor's adsorption energy on the full layer, in eV", "methods_and_checks": ["Plane-wave PAW DFT on slabs in the DFT code. Learned potentials proposed the structures, r²SCAN+rVV10 converged them, and any other method is a single point on those. Energies have no zero-point terms. Each member has the fastest of its searched reactions, by transition-state theory at 250 °C and 10 Pa, so the sort can change along the series. A product can fall back until its by-product leaves, or until a further step uses it up, which is assumed to take a second. An H atom that splits off an arriving molecule on a metal is assumed not to return. The layer is one packing in a small periodic cell, on an ideal slab, and a missing molecule repeats in every cell. A real layer has a range of gaps, and boundaries and dirt, and can spread aside to make room. A co-reactant can also change it, as by hydrolysing a silane's remaining ligands. So these numbers don't say whether a real film grows. No barrier in a layer has been checked against a measurement. Forty cases on layers were searched again, from another seed and with twice the effort. In r²SCAN+rVV10, 76 bound states moved by 0.06 eV on average (5% of the binding), and three were lower by 0.2 to 0.9 eV. 126 reactions' tops moved by 0.15 eV (13% of their mean distance from the gas's level): 12 were lower by 0.2 to 1.3 eV, and 14 higher by 0.2 to 1.0. So the fastest rate at 250 °C moved over a hundredfold on 17 of 75 faces. Both searches share their potentials and their rules for sites, and can miss the same path. These are calculated steps on ideal slabs, and no forecast of whether or where a film grows, even where the methods agree. A rule that we built on such steps called 22 of 50 published cases of selective deposition rightly (44%), where always saying “no selectivity” gets 25."], "members": [{"member": "HfCl₄ [hafnium tetrachloride]", "r²SCAN+rVV10": -0.36, "rev-vdW-DF2": -0.3, "optB88-vdW": -0.47}, {"member": "MoCl₅ [molybdenum pentachloride]", "note": "It's held by a transfer of charge, with no bond, and so this depends on its coverage.", "r²SCAN+rVV10": -1.22, "rev-vdW-DF2": -0.87, "optB88-vdW": -1.07}, {"member": "Ru(EtCp)₂ [bis(ethylcyclopentadienyl)ruthenium]", "r²SCAN+rVV10": -0.51, "rev-vdW-DF2": -0.45, "optB88-vdW": -0.68}, {"member": "Ru(tmm)(CO)₃ [tricarbonyl(trimethylenemethane)ruthenium]", "r²SCAN+rVV10": -0.37, "rev-vdW-DF2": -0.32, "optB88-vdW": -0.5}]}, {"quantity": "the energy of the fastest reaction's top on the full layer, from the reactants, in eV", "methods_and_checks": ["Plane-wave PAW DFT on slabs in the DFT code. Learned potentials proposed the structures, r²SCAN+rVV10 converged them, and any other method is a single point on those. Energies have no zero-point terms. Each member has the fastest of its searched reactions, by transition-state theory at 250 °C and 10 Pa, so the sort can change along the series. A product can fall back until its by-product leaves, or until a further step uses it up, which is assumed to take a second. An H atom that splits off an arriving molecule on a metal is assumed not to return. The layer is one packing in a small periodic cell, on an ideal slab, and a missing molecule repeats in every cell. A real layer has a range of gaps, and boundaries and dirt, and can spread aside to make room. A co-reactant can also change it, as by hydrolysing a silane's remaining ligands. So these numbers don't say whether a real film grows. No barrier in a layer has been checked against a measurement. Forty cases on layers were searched again, from another seed and with twice the effort. In r²SCAN+rVV10, 76 bound states moved by 0.06 eV on average (5% of the binding), and three were lower by 0.2 to 0.9 eV. 126 reactions' tops moved by 0.15 eV (13% of their mean distance from the gas's level): 12 were lower by 0.2 to 1.3 eV, and 14 higher by 0.2 to 1.0. So the fastest rate at 250 °C moved over a hundredfold on 17 of 75 faces. Both searches share their potentials and their rules for sites, and can miss the same path. These are calculated steps on ideal slabs, and no forecast of whether or where a film grows, even where the methods agree. A rule that we built on such steps called 22 of 50 published cases of selective deposition rightly (44%), where always saying “no selectivity” gets 25."], "members": [{"member": "HfCl₄ [hafnium tetrachloride]", "note": "[C₄H₇O]* + HfCl₄ → Cl* + [C₄H₇O]HfCl₃*, where the inhibitor's group is in square brackets. Its top is a constrained structure, and no saddle.", "r²SCAN+rVV10": 2.34, "rev-vdW-DF2": 2.69, "optB88-vdW": 2.56}, {"member": "MoCl₅ [molybdenum pentachloride]", "note": "MoCl₅ → MoCl₄* + Cl*. Its product has no bond to the surface, and may desorb. Somewhere on its path inhibitors have moved across the face, with no barrier calculated for that.", "r²SCAN+rVV10": 0.87, "rev-vdW-DF2": 1.46, "optB88-vdW": 1.2}, {"member": "Ru(EtCp)₂ [bis(ethylcyclopentadienyl)ruthenium]", "note": "Ru(EtCp)₂ → C₁₄H₁₇Ru* + H*, by C–H scission. Its top is a constrained structure, and no saddle. Somewhere on its path inhibitors have moved across the face, with no barrier calculated for that.", "r²SCAN+rVV10": 3.85, "rev-vdW-DF2": 3.8, "optB88-vdW": 3.63}, {"member": "Ru(tmm)(CO)₃ [tricarbonyl(trimethylenemethane)ruthenium]", "note": "Ru(tmm)(CO)₃ → C₇H₅O₃Ru* + H*, by C–H scission. Its top is a constrained structure, and no saddle. Somewhere on its path inhibitors have moved across the face, with no barrier calculated for that.", "r²SCAN+rVV10": 4.89, "rev-vdW-DF2": 4.54, "optB88-vdW": 4.35}]}, {"quantity": "the whole precursor's adsorption energy on the layer with one molecule missing, in eV", "methods_and_checks": ["Plane-wave PAW DFT on slabs in the DFT code. Learned potentials proposed the structures, r²SCAN+rVV10 converged them, and any other method is a single point on those. Energies have no zero-point terms. Each member has the fastest of its searched reactions, by transition-state theory at 250 °C and 10 Pa, so the sort can change along the series. A product can fall back until its by-product leaves, or until a further step uses it up, which is assumed to take a second. An H atom that splits off an arriving molecule on a metal is assumed not to return. The layer is one packing in a small periodic cell, on an ideal slab, and a missing molecule repeats in every cell. A real layer has a range of gaps, and boundaries and dirt, and can spread aside to make room. A co-reactant can also change it, as by hydrolysing a silane's remaining ligands. So these numbers don't say whether a real film grows. No barrier in a layer has been checked against a measurement. Forty cases on layers were searched again, from another seed and with twice the effort. In r²SCAN+rVV10, 76 bound states moved by 0.06 eV on average (5% of the binding), and three were lower by 0.2 to 0.9 eV. 126 reactions' tops moved by 0.15 eV (13% of their mean distance from the gas's level): 12 were lower by 0.2 to 1.3 eV, and 14 higher by 0.2 to 1.0. So the fastest rate at 250 °C moved over a hundredfold on 17 of 75 faces. Both searches share their potentials and their rules for sites, and can miss the same path. These are calculated steps on ideal slabs, and no forecast of whether or where a film grows, even where the methods agree. A rule that we built on such steps called 22 of 50 published cases of selective deposition rightly (44%), where always saying “no selectivity” gets 25."], "members": [{"member": "HfCl₄ [hafnium tetrachloride]", "r²SCAN+rVV10": -0.36, "rev-vdW-DF2": -0.16, "optB88-vdW": -0.31}, {"member": "MoCl₅ [molybdenum pentachloride]", "note": "It binds more strongly beyond a barrier to its entry. It's held by a transfer of charge, with no bond, and so this depends on its coverage.", "r²SCAN+rVV10": -1.34, "rev-vdW-DF2": -1.07, "optB88-vdW": -1.38}, {"member": "Ru(EtCp)₂ [bis(ethylcyclopentadienyl)ruthenium]", "r²SCAN+rVV10": -0.63, "rev-vdW-DF2": -0.61, "optB88-vdW": -0.89}, {"member": "Ru(tmm)(CO)₃ [tricarbonyl(trimethylenemethane)ruthenium]", "r²SCAN+rVV10": -0.54, "rev-vdW-DF2": -0.46, "optB88-vdW": -0.7}]}, {"quantity": "the energy of the fastest reaction's top on the layer with one molecule missing, from the reactants, in eV", "methods_and_checks": ["Plane-wave PAW DFT on slabs in the DFT code. Learned potentials proposed the structures, r²SCAN+rVV10 converged them, and any other method is a single point on those. Energies have no zero-point terms. Each member has the fastest of its searched reactions, by transition-state theory at 250 °C and 10 Pa, so the sort can change along the series. A product can fall back until its by-product leaves, or until a further step uses it up, which is assumed to take a second. An H atom that splits off an arriving molecule on a metal is assumed not to return. The layer is one packing in a small periodic cell, on an ideal slab, and a missing molecule repeats in every cell. A real layer has a range of gaps, and boundaries and dirt, and can spread aside to make room. A co-reactant can also change it, as by hydrolysing a silane's remaining ligands. So these numbers don't say whether a real film grows. No barrier in a layer has been checked against a measurement. Forty cases on layers were searched again, from another seed and with twice the effort. In r²SCAN+rVV10, 76 bound states moved by 0.06 eV on average (5% of the binding), and three were lower by 0.2 to 0.9 eV. 126 reactions' tops moved by 0.15 eV (13% of their mean distance from the gas's level): 12 were lower by 0.2 to 1.3 eV, and 14 higher by 0.2 to 1.0. So the fastest rate at 250 °C moved over a hundredfold on 17 of 75 faces. Both searches share their potentials and their rules for sites, and can miss the same path. These are calculated steps on ideal slabs, and no forecast of whether or where a film grows, even where the methods agree. A rule that we built on such steps called 22 of 50 published cases of selective deposition rightly (44%), where always saying “no selectivity” gets 25."], "members": [{"member": "HfCl₄ [hafnium tetrachloride]", "note": "[C₄H₇O]* + HfCl₄ → Cl* + [C₄H₇O]HfCl₃*, where the inhibitor's group is in square brackets. Its top is a constrained structure, and no saddle.", "r²SCAN+rVV10": 0.24, "rev-vdW-DF2": 0.66, "optB88-vdW": 0.47}, {"member": "MoCl₅ [molybdenum pentachloride]", "note": "MoCl₅ → MoCl₅*, between the inhibitors. Its top is a constrained structure, and no saddle. Somewhere on its path inhibitors have moved across the face, with no barrier calculated for that.", "r²SCAN+rVV10": -0.9, "rev-vdW-DF2": -0.5, "optB88-vdW": -0.77}, {"member": "Ru(EtCp)₂ [bis(ethylcyclopentadienyl)ruthenium]", "note": "Ru(EtCp)₂ → C₁₄H₁₇Ru* + H*, by C–H scission.", "r²SCAN+rVV10": 0.93, "rev-vdW-DF2": 1.19, "optB88-vdW": 0.94}, {"member": "Ru(tmm)(CO)₃ [tricarbonyl(trimethylenemethane)ruthenium]", "note": "Ru(tmm)(CO)₃ → C₇H₅O₃Ru* + H*, by C–H scission. Somewhere on its path inhibitors have moved across the face, with no barrier calculated for that.", "r²SCAN+rVV10": 1.41, "rev-vdW-DF2": 1.79, "optB88-vdW": 1.67}]}]}